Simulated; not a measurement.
{"formula": "La6TiGe2S14", "space_group": "P3", "property": "magnetic ground state among collinear orders", "method": {"name": "r²SCAN", "program": "dft", "known_error": "On insulators without a U in our tests, it told rightly whether a magnet has a net moment or is an antiferromagnet in 124 of 135, missed measured ordered moments by 0.4 μB on average, and gave an order to 9 of 22 that really have none. Its competing phases and elements may have used one too. Put on one zero, their energies agreed within 0.13 meV per atom in nine of ten, but about one magnetic run in fifty ended in another state."}, "notes": ["The moments are spins alone, and a site's is that within a sphere whose radius is about 0.4 of its atom's shortest bond."], "caution": "Some of these results are doubtful; see the notes after them.", "values": {"magnetic_order": "antiferromagnetic", "kind_of_order_is_decided_in_this_method": true, "net_moment_μB_per_formula_unit": 0.0, "site_moments_μB": {"Ti": [1.21, -1.21]}, "list_of_orders": [{"order": "the ground state's order (spins opposed in all of the Ti–Ti pairs at 5.86 Å and none at 10.37 Å)", "energy_meV_per_magnetic_atom": -10.5}, {"order": "spins opposed in all of the Ti–Ti pairs at 5.86 Å and 2/3 at 10.37 Å", "energy_meV_per_magnetic_atom": -10.3}, {"order": "spins opposed in none of the Ti–Ti pairs at 5.86 Å and 2/3 at 10.37 Å", "energy_meV_per_magnetic_atom": -0.3}, {"order": "parallel spins", "energy_meV_per_magnetic_atom": 0}]}, "structure": {"cell": {"a": 10.375, "c": 5.858}, "sites": [["La", "3d", 0.1257, 0.3569, 0], ["La", "3d", 0.3558, 0.2299, 0.5042], ["Ti", "1a", 0, 0, 0.2345], ["Ge", "1b", "1/3", "2/3", 0.5814], ["Ge", "1c", "2/3", "1/3", 0.0895], ["S", "1b", "1/3", "2/3", 0.2095], ["S", "1c", "2/3", "1/3", 0.7173], ["S", "3d", 0.0865, 0.2417, 0.4707], ["S", "3d", 0.1083, 0.5877, 0.7297], ["S", "3d", 0.2417, 0.158, 0.001], ["S", "3d", 0.522, 0.1081, 0.2365]], "relaxed_in": "r²SCAN", "starting_structure": "a guess, made by putting other elements into another crystal's structure, and relaxing or resizing it with learned potentials"}, "ground_state": {"method": "r²SCAN", "program": "dft", "energy_above_hull_meV_per_atom": 0}, "notes_on_the_results": {"notes": ["By their coarse meshes of k-points, the list's energies can be several meV off.", "Spins are opposed in all of the Ti–Ti pairs at 5.86 Å. The spins form alternating (001) layers, 5.9 Å apart.", "This is the lowest state found from five collinear starts. The list's distances and energies, per Ti, are from rougher runs with fewer k-points, on the structure relaxed from parallel spins. With the full k-points, and relaxed only where that promised a gain, this state lies 10.4 meV per Ti below parallel spins. Relaxing this order promised next to no gain, so its structure is the one to which the parallel start relaxed. The list leaves out the state without moments, which lies at +656.", "Without a U, the gap in r²SCAN of a compound with moments on an open d shell can be several times too narrow."]}}